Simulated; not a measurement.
{"formula": "Y2InSbO7", "space_group": "Imma", "property": "phonon spectrum", "method": {"name": "harmonic phonons by finite displacements in r²SCAN", "program": "The DFT code for the forces and phonopy 4.13 for the interpolation, with our own scripts for the force constants and sums", "known_error": "In our tests of r²SCAN on insulators without moments, the highest optical frequency at Γ, without any longitudinal shift, was typically 1.3% from the measured one (91 crystals) and the entropy at 298 K 1.2% (62), with nine in ten within about 6 and 4%, but one soft polar mode was 30% too low."}, "notes": ["The force constants are from frozen waves at 5 distinct wavevectors, on a superlattice that is at least 14 Å across.", "The LO–TO splitting is from Born charges and ε∞ found by perturbation theory with r²SCAN.", "The sums over the modes are given whether or not the crystal survives to each temperature, and leave out anharmonicity and thermal expansion.", "An instability between the calculated wavevectors could be missed, as could a weak one to a uniform strain.", "The Debye temperature is that of a Debye spectrum with the same mean frequency, and can lie far from the usual one, which rests on the sound waves.", "The dispersion's lines are in the reciprocal axes of the conventional cell, and run from Γ up to the wave that doubles the primitive cell. A point with * is interpolated, which is least sure for the lowest branches, and can make a real mode imaginary. At ζ = 0 the longitudinal modes have their shift for that direction.", "Wavevectors q are in the reciprocal axes of the conventional cell.", "The values leave out spin–orbit coupling.", "The remaining notes are on the crystal's structure and ground state.", "The gap in r²SCAN is typically 20 to 30% too narrow, by our tests."], "values": {"has_imaginary_modes": false, "highest_frequency_cm-1": 813, "optical_frequencies_at_gamma_cm-1": [48, 86, 99, 101, 106, 116, 119, 129, 144, 159, 160, 162, 166, 173, 178, 178, 181, 184, 209, 209, 227, 234, 273, 275, 278, 293, 297, 297, 307, 316, 325, 329, 329, 345, 346, 352, 372, 378, 381, 404, 408, 408, 417, 426, 432, 459, 480, 493, 494, 494, 530, 550, 567, 569, 606, 631, 657, 672, 702, 708, 742, 771, 806], "frequencies_at_zone_boundary_cm-1": {"q = (0, 0, 1)": [26, 80, 101, 103, 104, 110, 115, 123, 124, 133, 137, 157, 161, 164, 167, 167, 176, 177, 179, 189, 200, 202, 211, 223, 235, 244, 246, 255, 267, 275, 276, 309, 317, 327, 339, 346, 356, 363, 372, 380, 387, 388, 389, 396, 397, 430, 446, 453, 460, 472, 483, 514, 538, 547, 552, 563, 593, 619, 649, 655, 660, 721, 731, 739, 767, 813], "q = (0, 1/2, 1/2)": [49, 86, 88, 89, 92, 110, 121, 127, 134, 137, 139, 148, 153, 156, 165, 166, 173, 176, 177, 198, 199, 211, 211, 219, 224, 229, 245, 259, 278, 290, 311, 316, 316, 321, 339, 341, 342, 362, 380, 384, 387, 389, 399, 404, 408, 419, 432, 454, 461, 481, 514, 518, 519, 527, 542, 567, 611, 616, 627, 660, 700, 702, 702, 720, 802, 806], "q = (1/2, 1/2, 0)": [76, 76, 100, 100, 105, 105, 109, 109, 140, 140, 147, 147, 156, 156, 164, 164, 170, 170, 184, 184, 200, 200, 225, 225, 233, 233, 251, 251, 276, 276, 308, 308, 323, 323, 335, 335, 353, 353, 366, 366, 390, 390, 405, 405, 419, 419, 439, 439, 455, 455, 520, 520, 530, 530, 566, 566, 602, 602, 655, 655, 694, 694, 719, 719, 802, 802], "q = (1/2, 0, 1/2)": [78, 87, 90, 92, 92, 100, 104, 118, 132, 132, 153, 154, 156, 158, 160, 162, 162, 165, 174, 182, 206, 210, 214, 217, 223, 247, 266, 282, 285, 288, 294, 301, 318, 320, 340, 341, 350, 355, 369, 376, 386, 400, 403, 404, 406, 430, 434, 435, 454, 466, 495, 522, 541, 545, 562, 564, 588, 610, 654, 655, 669, 696, 737, 747, 770, 809]}, "dispersion_cm-1": {"(ζ, 0, 0)": {"ζ = 0": [0, 0, 0, 51, 86, 101, 106, 107, 116, 119, 129, 149, 159, 160, 162, 173, 178, 178, 178, 185, 209, 209, 226, 227, 234, 273, 278, 278, 293, 297, 297, 307, 316, 327, 329, 329, 345, 346, 352, 372, 378, 404, 408, 408, 417, 426, 432, 459, 480, 484, 493, 493, 494, 530, 567, 569, 604, 606, 631, 657, 702, 708, 722, 742, 771, 806], "ζ = 1/2*": [76, 82, 91, 94, 101, 102, 111, 123, 124, 128, 139, 148, 154, 155, 159, 164, 167, 168, 179, 201, 207, 208, 210, 218, 221, 248, 266, 280, 285, 290, 291, 296, 313, 329, 336, 338, 348, 355, 371, 378, 383, 392, 401, 406, 421, 427, 434, 435, 456, 464, 495, 521, 538, 543, 563, 577, 582, 616, 617, 652, 695, 716, 718, 745, 769, 809], "ζ = 1": [26, 80, 101, 103, 104, 110, 115, 123, 124, 133, 137, 157, 161, 164, 167, 167, 176, 177, 179, 189, 200, 202, 211, 223, 235, 244, 246, 255, 267, 275, 276, 309, 317, 327, 339, 346, 356, 363, 372, 380, 387, 388, 389, 396, 397, 430, 446, 453, 460, 472, 483, 514, 538, 547, 552, 563, 593, 619, 649, 655, 660, 721, 731, 739, 767, 813]}, "(0, ζ, 0)": {"ζ = 0": [0, 0, 0, 48, 86, 99, 101, 106, 116, 119, 136, 144, 159, 162, 163, 166, 174, 178, 178, 181, 185, 209, 209, 234, 241, 273, 275, 278, 293, 297, 307, 309, 325, 326, 329, 345, 346, 352, 372, 376, 378, 381, 408, 408, 417, 426, 432, 459, 480, 493, 493, 494, 530, 537, 550, 567, 569, 606, 631, 672, 690, 702, 708, 742, 795, 806], "ζ = 1/2*": [51, 84, 85, 97, 106, 114, 115, 124, 130, 137, 138, 146, 148, 150, 160, 167, 169, 170, 189, 201, 202, 204, 219, 225, 231, 232, 240, 254, 274, 275, 312, 319, 327, 328, 332, 332, 351, 365, 369, 381, 388, 389, 399, 408, 410, 420, 429, 457, 460, 481, 512, 515, 524, 524, 548, 568, 598, 603, 660, 664, 675, 698, 707, 725, 798, 809], "ζ = 1": [26, 80, 101, 103, 104, 110, 115, 123, 124, 133, 137, 157, 161, 164, 167, 167, 176, 177, 179, 189, 200, 202, 211, 223, 235, 244, 246, 255, 267, 275, 276, 309, 317, 327, 339, 346, 356, 363, 372, 380, 387, 388, 389, 396, 397, 430, 446, 453, 460, 472, 483, 514, 538, 547, 552, 563, 593, 619, 649, 655, 660, 721, 731, 739, 767, 813]}, "(0, 0, ζ)": {"ζ = 0": [0, 0, 0, 48, 86, 99, 101, 112, 119, 121, 129, 144, 159, 160, 166, 169, 173, 178, 181, 185, 185, 209, 227, 232, 234, 274, 275, 278, 293, 297, 300, 314, 316, 325, 329, 329, 346, 352, 372, 378, 381, 404, 408, 408, 415, 417, 426, 459, 471, 493, 493, 494, 514, 530, 550, 567, 569, 606, 657, 672, 702, 708, 709, 742, 771, 806], "ζ = 1/2*": [40, 55, 55, 93, 107, 108, 110, 113, 123, 130, 136, 139, 152, 153, 165, 165, 172, 178, 181, 187, 192, 208, 226, 226, 243, 251, 258, 271, 276, 285, 296, 304, 321, 327, 330, 330, 358, 366, 376, 378, 380, 388, 401, 401, 417, 422, 425, 457, 469, 476, 490, 505, 535, 542, 546, 565, 597, 600, 639, 660, 694, 714, 727, 738, 770, 810], "ζ = 1": [26, 80, 101, 103, 104, 110, 115, 123, 124, 133, 137, 157, 161, 164, 167, 167, 176, 177, 179, 189, 200, 202, 211, 223, 235, 244, 246, 255, 267, 275, 276, 309, 317, 327, 339, 346, 356, 363, 372, 380, 387, 388, 389, 396, 397, 430, 446, 453, 460, 472, 483, 514, 538, 547, 552, 563, 593, 619, 649, 655, 660, 721, 731, 739, 767, 813]}}, "density_of_states": {"bin_width_cm-1": 50, "percent_of_modes": [1, 5, 12, 14, 8, 7, 9, 9, 8, 4, 6, 4, 3, 4, 4, 1, 2]}, "mean_frequency_cm-1": 346, "mean_frequency_by_element_cm-1": {"Y": 162, "In": 184, "Sb": 252, "O": 435}, "debye_temperature_of_the_mean_frequency_K": 663, "widest_gap_cm-1": 20, "branch_groups": [{"branches": 64, "range_cm-1": [0, 747], "kinetic_energy_percent": {"O": 63, "Y": 19}}, {"branches": 2, "range_cm-1": [767, 813], "kinetic_energy_percent": {"O": 97}}], "zero_point_energy_meV_per_atom": 64.3, "vibrational_free_energy_meV_per_atom": {"50 K": 64, "100 K": 63, "200 K": 53, "298 K": 36, "600 K": -53, "1000 K": -226}, "vibrational_entropy_J_per_K_mol_atoms": {"50 K": 1.2, "100 K": 5.0, "200 K": 13.2, "298 K": 20.2, "600 K": 35.3, "1000 K": 47.4}, "isochoric_heat_capacity_J_per_K_mol_atoms": {"50 K": 3.0, "100 K": 8.2, "200 K": 15.6, "298 K": 19.4, "600 K": 23.2, "1000 K": 24.3}, "isochoric_specific_heat_at_298_K_J_per_g_K": 0.404, "mean_on_site_force_constant_N_per_m": {"Y": 179, "In": 291, "Sb": 623, "O": 209}, "rms_displacement_along_one_axis_at_298_K_Å": {"Y": 0.08, "In": 0.06, "Sb": 0.051, "O": 0.08}, "rms_displacement_along_one_axis_at_0_K_Å": {"Y": 0.039, "In": 0.031, "Sb": 0.027, "O": 0.056}, "rms_displacement_by_axis_at_298_K_Å": {"Y": {"a": 0.084, "b": 0.07, "c": 0.084}, "In": {"a": 0.062, "b": 0.058, "c": 0.06}, "Sb": {"a": 0.052, "b": 0.048, "c": 0.051}, "O": {"a": 0.085, "b": 0.076, "c": 0.079}}}, "structure": {"cell": {"a": 7.28, "b": 7.468, "c": 10.408}, "sites": [["Y", "4a", 0, 0, 0], ["Y", "4c", 0.25, 0.25, 0.25], ["In", "4d", 0.25, 0.25, 0.75], ["Sb", "4b", 0, 0, 0.5], ["O", "4e", 0, 0.25, 0.1298], ["O", "4e", 0, 0.25, 0.4342], ["O", "4e", 0, 0.25, 0.8564], ["O", "16j", 0.2011, 0.0229, 0.6252]], "relaxed_in": "r²SCAN", "starting_structure": "a guess, made by putting other elements into another crystal's structure, and relaxing or resizing it with learned potentials"}, "ground_state": {"method": "r²SCAN", "program": "dft", "energy_above_hull_meV_per_atom": 0, "magnetic_order": "none"}, "notes_on_the_results": {"notes": ["The optical frequencies at Γ are without the shift of the longitudinal modes, which takes none above the highest.", "The zone's boundary is listed only where a wave doubles the cell. The softest mode there has 70% of its kinetic energy on Y and 21% on O."]}, "run_times": {"this_property": ["r²SCAN single point (22 atoms, 4×4×4 k-mesh): 21 s on 4 vCPUs (AMD EPYC).", "r²SCAN single point, 93 runs: from 9 s (22 atoms, 4×4×4 k-mesh) to 26 s (44 atoms, 32 k-points) on 16 vCPUs (AMD EPYC), summing to 27 min.", "r²SCAN DFPT permittivity and Born charges with their ground state (22 atoms, 45 k-points, further k-points of its own for the field's response): 20 s on 16 vCPUs (AMD EPYC).", "phonopy, phonon spectrum and thermal properties from given force constants (22 atoms): 8 s on 4 vCPUs (AMD EPYC).", "phonopy, phonon density of states from given force constants (22 atoms): 5 s on 4 vCPUs (AMD EPYC).", "phonopy, phonon dispersion from given force constants (22 atoms): 2 s on 4 vCPUs (AMD EPYC).", "Together these used 7.4 vCPU-hours."]}}